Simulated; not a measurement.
{"film": "amorphous InGaZnO₄ of low density (5.24 g/cm³)", "defect": "one added F", "series": "Added F atoms in amorphous InGaZnO₄ of low density (5.24 g/cm³), from site to site", "method": "Plane-wave PAW DFT in our DFT code, at the one k-point (¼, ¼, ¼) and at the film's own fixed lattice. r²SCAN found the structures, with the middle of a smooth cutoff at 330 eV in the searches and then at 540 eV. HSE06, DD-PBE0 and HISS are single points at those structures, at 510 eV. DD-PBE0 has 1/ε∞ = 0.307 of exact exchange, by the film's calculated ε∞, and HISS is a double range-separated hybrid. An even number of electrons was relaxed without spin, and then tested for a lower magnetic state in r²SCAN, but not in the hybrids. \"HSE06, relaxed\" is no single point, but has each structure converged again in HSE06. At each charge DFT relaxed starting structures about the site. Where a first round of those gave a form of the wanted sort, with an even number of electrons, a learned potential proposed more. The lowest form of that sort was taken, which needn't be the lowest in the cell. Where hops were searched, it then settled, step by step, into any lower minimum that it reaches with its charge kept, either over less than 0.2 eV or, if that minimum is no hop away, by a way no higher than its lowest hop. The film wasn't annealed about it. Only the ion F⁻ was searched, between the film's atoms or in the place of an O that it pushes out. The first starts lay within about 3.5 Å of the chosen O, and were followed wherever they relaxed to. A hop moves the defect by over 1.5 Å, or changes which anions are bonded to each other. It keeps its charge all the way, and in r²SCAN has a barrier back of at least 0.15 eV. Ways on which the charge leaves for a band weren't aimed at, and don't count. A move of under 2.5 Å counts only if the ion both loses a metal and gains one. Changing places with an O was hardly searched. A hop may only cross the void that it's in, and leaving that can take several times as much, so the lowest doesn't show how mobile it is. A hop's barrier is r²SCAN's highest saddle over the start, with no zero-point energy or correction for images. Where it has several, those within 0.1 eV of that one were tested too, and some lower ones, as where its prefactor is large. Its rate adds the waiting time over any of them that lengthens the wait by a quarter or more in some method. An untested one may still be the slowest. A rate is along that one way, and counts no time in any minimum but the start. A hop's end may fall further. A single hop may be undone, so these aren't the activation energies of diffusion. Climbing-image nudged elastic bands (NEBs) ran towards the likeliest neighbouring minima. A saddle was sought at each hump, and any that converged was relaxed down both sides, until saddles, or NEBs with no hump, joined the two ends, or a few rounds had run. The lowest hops found are given, with each sort of end in turn. Rates are from harmonic transition-state theory with quantum modes and no thermal expansion, times Skodje and Truhlar's tunnelling factor for a parabolic barrier. A prefactor is one saddle's rate divided by exp(−barrier/kT), so it includes the zero-point energy, which the barrier leaves out. Every method's rate has r²SCAN's prefactor, in which any other mode within 15 cm⁻¹ of zero counts as 15. The modes are the whole cell's, at the lower cutoff. Structures and charges are r²SCAN's. A way that was still unjoined after a few rounds of NEBs was dropped, unless those put it under every joined hop, in which case more were run. In, Ga and Zn count as bonded to O, F or N within 2.65, 2.35 and 2.5 Å, and to Cl within 0.35 more. Two anions are bonded within 2.1 Å, or 2.3 with Cl. A metal's count of O leaves out an added O₂. Its bond to O is broken or made if it passes that length by 0.15 Å on both sides.", "film's_making": "The film is modelled by 8 cubic, periodic and stoichiometric cells of 168 atoms, with no surface and no hydrogen of their own. A learned potential cooled each from a melt, at 10 K/ps from 1,900 to 700 K, in a swollen box that it then released, which left it less dense, with wider voids. r²SCAN relaxed the cells to zero pressure, though a cube keeps a shear stress of about 1 GPa, and aged them: it put a vacancy (neutral, and +2) or a proton at each O, or a hydride beside each metal atom, relaxed, undid that and relaxed again, and kept any form that was over 0.04 eV lower with no O–O or metal–metal bond. A wider search can still find lower ones. A sputtered or ALD film isn't made so, and its structure may differ.", "known_errors": "At 14 sites of seven such defects in two compositions, r²SCAN's search was repeated with about twice the starts and paths. Two, of F and Cl in an O's place, found lower starts and hadn't ended. Of the others' 14 lowest barriers, eight stayed within 0.05 eV, and six fell, by 3 to 23%, so a lower hop is often missed. Converged again in cells four times as large, in r²SCAN at the lower cutoff, 13 barriers moved by 0.06 eV (root mean square; 4% of their mean), and one of them by about 20%. Another, which moves 26 atoms, didn't converge there. At the same structures, 94 r²SCAN barriers, none of them O₂'s, differed in VASP by 0.05 eV (root mean square; 4% of their mean), and the oxide ion's by 9%. Against the RPA at the same structures, 131 barriers of F, Cl, N₂ and the oxide ion differed by 8% in r²SCAN, 4% in HSE06, 5% in DD-PBE0 and 14% in HISS (root mean squares, over their mean of 1.3 eV). These defects' prefactors weren't tested, and nor was the harmonic approximation.", "lab_check": "We know of no measured barrier or rate that is surely this defect's, so these values are unchecked.", "cell": {"atoms": "In24 Ga24 Zn24 O96", "side_Å": 13.47, "film's_density_g/cm³": 5.24}, "site": "cell 3, site 156, an O that was chosen at random, apart from its cell's others", "charges": [{"charge": "−1", "start": {"it_is": "a fluoride ion", "its_anions": [{"atom": "F", "its_metals_(and_how_many_O_each_has)": "Ga at 2.00 Å (4 O), In at 2.13 Å (4 O)", "Bader_charge_e": -0.77}]}, "search": "42 relaxations at neighbouring places, 24 NEBs and 19 saddles, some of which may be the same", "hops": [{"hop": "F moves to another place", "its_move_Å": 3.78, "its_metals": {"kept": "none", "lost": "InGa", "gained": "Zn2"}, "saddles_on_the_way": 2, "film's_change": {"furthest_move": "F by 3.78 Å", "move_over_0.5_Å": "1 F, 1 O and 1 Zn", "bonds_broken": "1 In–O and 1 Zn–O", "bonds_made": "1 Zn–O"}, "saddle": {"its_unstable_mode_moves_most": "F", "its_anions": [{"atom": "F", "its_metals_(and_how_many_O_each_has)": "Zn at 1.94 Å (3 O)", "Bader_charge_e": -0.8}], "atoms_within_3.5_Å_of_the_moving_F_xyz": "F 0.00 0.00 0.00; Zn -1.60 -0.39 -1.04; O -2.45 0.98 0.13; Zn -1.89 0.26 1.88; O 0.44 2.87 -0.03; In 2.24 1.87 -0.44; O 2.29 1.10 1.54; Zn -1.32 2.70 -0.95; O 2.89 -1.33 0.09; In 0.65 2.52 2.10; O -1.59 -0.08 -2.95; O -0.88 1.53 2.95; O -2.36 -2.08 -1.40", "imaginary_wavenumber_cm⁻¹": 129}, "end": {"it_is": "a fluoride ion", "its_anions": [{"atom": "F", "its_metals_(and_how_many_O_each_has)": "Zn at 1.95 Å (3 O), Zn at 2.05 Å (3 O)", "Bader_charge_e": -0.78}]}, "end_over_the_start_eV": {"r²SCAN": 0.27, "HSE06": 0.1, "DD-PBE0": 0.1, "HISS": 0.1, "HSE06, relaxed": 0.09}, "barrier_eV": {"r²SCAN": 0.66, "HSE06": 0.51, "DD-PBE0": 0.52, "HISS": 0.51, "HSE06, relaxed": 0.5}, "barrier's_range_across_methods": {"eV": 0.16, "percent_of_their_mean": 30}, "repeats": [{"method": "Exact exchange with RPA correlation in our DFT code, on r²SCAN's orbitals, with a screening cutoff of 200 eV and at the same k-point and structures. The program warns of so coarse a mesh, but in one InGaZnO₄ cell a 2×2×2 one moved a level and two barriers of vacancies or H by under 0.01 eV (about 1% of a barrier).", "barrier_eV": 0.61}], "zero-point_change_eV": -0.02, "rates": {"100 °C": {"prefactor_THz": 22.0, "log10_of_the_rate_per_second": {"r²SCAN": 4.4, "HSE06": 6.5, "DD-PBE0": 6.4, "HISS": 6.4, "HSE06, relaxed": 6.5}, "range_in_decades": 2.2}, "250 °C": {"prefactor_THz": 23.0, "log10_of_the_rate_per_second": {"r²SCAN": 7.0, "HSE06": 8.5, "DD-PBE0": 8.4, "HISS": 8.4, "HSE06, relaxed": 8.5}, "range_in_decades": 1.5}, "400 °C": {"prefactor_THz": 24.0, "log10_of_the_rate_per_second": {"r²SCAN": 8.4, "HSE06": 9.6, "DD-PBE0": 9.5, "HISS": 9.5, "HSE06, relaxed": 9.6}, "range_in_decades": 1.2}}}, {"hop": "F moves to another place", "its_move_Å": 5.11, "its_metals": {"kept": "none", "lost": "InGa", "gained": "Zn2"}, "saddles_on_the_way": 2, "film's_change": {"furthest_move": "F by 5.11 Å", "move_over_0.5_Å": "1 F and 2 O", "bonds_broken": "1 In–O and 1 Zn–O", "bonds_made": "1 In–O"}, "saddle": {"its_unstable_mode_moves_most": "F", "its_anions": [{"atom": "F", "its_metals_(and_how_many_O_each_has)": "In at 2.30 Å (5 O), In at 2.38 Å (4 O)", "Bader_charge_e": -0.8}], "atoms_within_3.5_Å_of_the_moving_F_xyz": "F 0.00 0.00 0.00; In 0.36 1.71 1.49; In 1.90 1.10 -0.92; O 2.21 0.44 1.10; O 0.25 2.42 -0.65; Zn -2.16 -0.48 1.51; O -1.17 0.86 2.50; O -2.98 0.01 -0.19; O 2.60 -2.02 -0.35; Zn -1.39 2.56 -1.66; Ga 2.82 -1.46 1.31; Zn -2.79 -0.89 -1.80", "imaginary_wavenumber_cm⁻¹": 108}, "end": {"it_is": "a fluoride ion", "its_anions": [{"atom": "F", "its_metals_(and_how_many_O_each_has)": "Zn at 1.94 Å (3 O), Zn at 2.02 Å (3 O)", "Bader_charge_e": -0.78}]}, "end_over_the_start_eV": {"r²SCAN": -0.15, "HSE06": -0.26, "DD-PBE0": -0.25, "HISS": -0.24, "HSE06, relaxed": -0.26}, "barrier_eV": {"r²SCAN": 0.74, "HSE06": 0.7, "DD-PBE0": 0.7, "HISS": 0.71, "HSE06, relaxed": 0.7}, "barrier's_range_across_methods": {"eV": 0.05, "percent_of_their_mean": 7}, "zero-point_change_eV": -0.01, "rates": {"100 °C": {"prefactor_THz": 23.0, "log10_of_the_rate_per_second": {"r²SCAN": 3.3, "HSE06": 4.0, "DD-PBE0": 3.9, "HISS": 3.8, "HSE06, relaxed": 4.0}, "range_in_decades": 0.7}, "250 °C": {"prefactor_THz": 24.0, "log10_of_the_rate_per_second": {"r²SCAN": 6.2, "HSE06": 6.7, "DD-PBE0": 6.6, "HISS": 6.5, "HSE06, relaxed": 6.7}, "range_in_decades": 0.5}, "400 °C": {"prefactor_THz": 25.0, "log10_of_the_rate_per_second": {"r²SCAN": 7.8, "HSE06": 8.2, "DD-PBE0": 8.1, "HISS": 8.1, "HSE06, relaxed": 8.2}, "range_in_decades": 0.4}}}], "barriers_of_the_other_hops_that_were_found,_in_r²SCAN_at_the_lower_cutoff_eV": [0.92, 1.65], "notes": ["It also shifts to and from a neighbouring place, over less than 0.2 eV and with too low a barrier back to count as a hop.", "r²SCAN's search also met a minimum 0.15 eV under the start, with the defect 5.1 Å away and 3 of the atoms moved by over 0.5 Å."]}], "note_on_the_runs": "A run of rough relaxations has up to four, with the time of all and the steps of the longest.", "run_times": ["rough r²SCAN relaxations of a search, in our DFT code, 12 runs (169 atoms): 145 to 2,030 s each on 4 vCPUs (AMD EPYC, Intel Xeon).", "rough r²SCAN bands, with their saddles and descents, in our DFT code, 24 runs (169 atoms): 195 to 7,034 s each on 4 vCPUs (AMD EPYC, Intel Xeon).", "r²SCAN saddle search and single point, in our DFT code, 2 runs (169 atoms): 521 to 522 s each on 8 vCPUs (Intel Xeon).", "single points in HSE06, DD-PBE0, HISS, with the search for lower states, in our DFT code, 4 runs (169 atoms): 41 to 52 s each on one H100.", "HSE06 saddle search and single point, in our DFT code, 2 runs (169 atoms): 30 to 54 s each on one H100.", "r²SCAN relaxation and single point, in our DFT code, 2 runs (169 atoms): 201 to 431 s each on 8 vCPUs (AMD EPYC, Intel Xeon).", "HSE06 relaxation and single point, in our DFT code, 2 runs (169 atoms): 22 to 24 s each on one H100.", "the whole cell's rough r²SCAN force constants, by finite differences, in our DFT code, 3 runs (169 atoms): 227 to 262 s each on one H100.", "single point with r²SCAN, then the RPA, in our DFT code, 2 runs (169 atoms): 346 to 349 s each on one H100."]}